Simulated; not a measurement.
{"formula": "RbHf2Cl9", "space_group": "P2/c", "property": "Bader charges", "method": {"name": "r²SCAN+rVV10, with Bader's analysis of the density", "program": "our DFT code", "known_error": "In our tests on over 100 crystals, our DFT code's and VASP's mean charges of an element differed by 0.01 e in the median, and by about 0.3 e at most, in perchlorates, where our DFT code's match a calculation with all the electrons."}, "notes": ["Sites are numbered by element in the order of the structure's list, and are given only where an element's atoms differ by 0.05 e or more.", "A Bader charge is not an oxidation state: in a salt it's usually smaller, and in an alloy it also counts how the atoms share the space.", "Our own script averages the atoms' charges, and gives any maximum of the density on a bond between two like atoms of a non-metal or metalloid to those atoms.", "The values leave out spin–orbit coupling.", "The remaining notes are on the crystal's structure and ground state.", "The gap of a halide in r²SCAN+rVV10 is typically 25 to 35% too narrow, by our tests."], "structure": {"cell": {"a": 9.353, "b": 6.236, "c": 12.209, "beta": 112.25}, "sites": [["Rb", "2e", 0, 0.0959, 0.25], ["Hf", "4g", 0.3215, 0.2469, 0.6293], ["Cl", "2f", 0.5, 0.4542, 0.25], ["Cl", "4g", 0.1056, 0.3986, 0.6559], ["Cl", "4g", 0.2008, 0.0842, 0.0548], ["Cl", "4g", 0.2917, 0.4026, 0.448], ["Cl", "4g", 0.4124, 0.0912, 0.843]], "relaxed_in": "r²SCAN+rVV10", "starting_structure": "a guess, made by putting other elements into another crystal's structure, and relaxing or resizing it with learned potentials"}, "values": {"mean_charges_e": {"Rb": 0.9, "Hf": 2.46, "Cl": -0.65}, "charges_of_unlike_sites_e": {"Cl1": -0.66, "Cl2": -0.64, "Cl3": -0.64, "Cl4": -0.62, "Cl5": -0.68}, "mean_basin_volumes_Å3": {"Rb": 29.0, "Hf": 11.6, "Cl": 30.8}}, "ground_state": {"method": "r²SCAN+rVV10", "program": "our DFT code", "energy_above_hull_meV_per_atom": 0, "magnetic_order": "none"}, "run_times": {"this_property": ["Our DFT code, r²SCAN+rVV10 single point with Bader charges (24 atoms, 60 k-points): 56 s on 16 vCPUs (Intel Xeon)."]}}